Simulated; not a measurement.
{"series": "Diffusion of Ge in place of Si, with one Si vacancy, along grain boundaries of MoSi2 (C11b)", "what_changes": "the boundary", "about": "These values are gathered from the members' own records, and the series may have further members that aren't given here. A pair of members is compared in the methods that have both. The methods disagree on it if two put it in opposite orders, each by more than any stated margin, and it's otherwise too close to tell if one is within that margin. Signs are counted likewise. A percentage is null where the mean size is within the margin. Agreement between methods doesn't show that they're right.", "quantities": [{"quantity": "migration barrier in the easiest direction, in eV", "methods_and_checks": ["r²SCAN forms and saddles in the DFT code, from a learned potential's search, with the other methods as single points on those structures, scaled to their own lattices. They're at 0 K, with one defect in a small periodic cell. Each migration barrier counts from the lowest state in its own cell, so a boundary that binds the mover can have a higher one than the crystal and still carry more. A migration barrier leaves out the cost of forming the defect. Antisites weren't sought beside a guest, while one of the host's own defects stands for any small group that was found with that atom less or more. Too few measurements could be compared to pass or fail our migration barriers in conducting compounds. The mean error of r²SCAN was 1.56 eV for 3 loosely measured activation energies of guests in films of TiN (205% of their size, with all of ours too high). Such measurements disagree widely, and a film may have open gaps between its grains."], "members": [{"member": "(211) twin boundary", "r²SCAN": 1.63, "PBEsol": 1.45, "RPBE": 1.46}, {"member": "(112)[1-10] symmetric tilt boundary", "r²SCAN": 1.61, "PBEsol": 1.66, "RPBE": 1.54}, {"member": "(114)[1-10] symmetric tilt boundary", "r²SCAN": 2.08, "PBEsol": 2.15, "RPBE": 2.02}], "agreement": {"margin": 0.05, "all methods": {"on_each_member's_sign": {"agree": 3, "disagree": 0}, "on_each_pair's_order": {"agree": 2, "disagree": 0, "too_close_to_tell": 1}}, "PBEsol against r²SCAN": {"on_each_member's_sign": {"agree": 3, "disagree": 0}, "on_each_pair's_order": {"agree": 2, "disagree": 0, "too_close_to_tell": 1}, "mean_difference": -0.02, "mean_absolute_difference_as_percent_of_the_mean_size": 5.6, "mean_absolute_difference_in_changes_between_members_as_percent_of_their_mean_size": 53.2}, "RPBE against r²SCAN": {"on_each_member's_sign": {"agree": 3, "disagree": 0}, "on_each_pair's_order": {"agree": 2, "disagree": 0, "too_close_to_tell": 1}, "mean_difference": -0.1, "mean_absolute_difference_as_percent_of_the_mean_size": 5.6, "mean_absolute_difference_in_changes_between_members_as_percent_of_their_mean_size": 23.4}}}, {"quantity": "segregation energy of the lowest state, in eV (negative where it's bound)", "methods_and_checks": [{"for": ["(211) twin boundary", "(114)[1-10] symmetric tilt boundary"], "about": "r²SCAN forms and saddles in the DFT code, from a learned potential's search, with the other methods as single points on those structures, scaled to their own lattices. They're at 0 K, with one defect in a small periodic cell. Each migration barrier counts from the lowest state in its own cell, so a boundary that binds the mover can have a higher one than the crystal and still carry more. A migration barrier leaves out the cost of forming the defect. Antisites weren't sought beside a guest, while one of the host's own defects stands for any small group that was found with that atom less or more. Too few measurements could be compared to pass or fail our migration barriers in conducting compounds. The mean error of r²SCAN was 1.56 eV for 3 loosely measured activation energies of guests in films of TiN (205% of their size, with all of ours too high). Such measurements disagree widely, and a film may have open gaps between its grains. The perfect crystal's energy, from which a segregation energy counts, is corrected to a cell of 432 sites, by a method's own change there, or else by that of r²SCAN (or RPBE, for RPBE+D4). In MoSi2 and WSi2 a defect's energy can converge slowly with the cell's size. So a weak binding's sign may differ at a lower coverage. "}, {"for": ["(112)[1-10] symmetric tilt boundary"], "about": "r²SCAN forms and saddles in the DFT code, from a learned potential's search, with the other methods as single points on those structures, scaled to their own lattices. They're at 0 K, with one defect in a small periodic cell. Each migration barrier counts from the lowest state in its own cell, so a boundary that binds the mover can have a higher one than the crystal and still carry more. A migration barrier leaves out the cost of forming the defect. Antisites weren't sought beside a guest, while one of the host's own defects stands for any small group that was found with that atom less or more. Too few measurements could be compared to pass or fail our migration barriers in conducting compounds. The mean error of r²SCAN was 1.56 eV for 3 loosely measured activation energies of guests in films of TiN (205% of their size, with all of ours too high). Such measurements disagree widely, and a film may have open gaps between its grains. In MoSi2 and WSi2 a defect's energy can converge slowly with the cell's size. So a weak binding's sign may differ at a lower coverage. For Si sites at this twin the two cells' errors mostly cancel, so the perfect crystal's usual cell is kept. "}], "members": [{"member": "(211) twin boundary", "r²SCAN": -1.04, "PBEsol": -0.99, "RPBE": -0.9}, {"member": "(112)[1-10] symmetric tilt boundary", "r²SCAN": -1.86, "PBEsol": -1.99, "RPBE": -1.79}, {"member": "(114)[1-10] symmetric tilt boundary", "r²SCAN": -2.34, "PBEsol": -2.48, "RPBE": -2.27}], "agreement": {"margin": 0.05, "all methods": {"on_each_member's_sign": {"agree": 3, "disagree": 0}, "on_each_pair's_order": {"agree": 3, "disagree": 0}}, "PBEsol against r²SCAN": {"on_each_member's_sign": {"agree": 3, "disagree": 0}, "on_each_pair's_order": {"agree": 3, "disagree": 0}, "mean_difference": -0.0733, "mean_absolute_difference_as_percent_of_the_mean_size": 6.1, "mean_absolute_difference_in_changes_between_members_as_percent_of_their_mean_size": 14.6}, "RPBE against r²SCAN": {"on_each_member's_sign": {"agree": 3, "disagree": 0}, "on_each_pair's_order": {"agree": 3, "disagree": 0}, "mean_difference": 0.0933, "mean_absolute_difference_as_percent_of_the_mean_size": 5.3, "mean_absolute_difference_in_changes_between_members_as_percent_of_their_mean_size": 5.4}}}, {"quantity": "migration barrier in the easiest direction less the perfect crystal's, in eV", "methods_and_checks": ["r²SCAN forms and saddles in the DFT code, from a learned potential's search, with the other methods as single points on those structures, scaled to their own lattices. They're at 0 K, with one defect in a small periodic cell. Each migration barrier counts from the lowest state in its own cell, so a boundary that binds the mover can have a higher one than the crystal and still carry more. A migration barrier leaves out the cost of forming the defect. Antisites weren't sought beside a guest, while one of the host's own defects stands for any small group that was found with that atom less or more. Too few measurements could be compared to pass or fail our migration barriers in conducting compounds. The mean error of r²SCAN was 1.56 eV for 3 loosely measured activation energies of guests in films of TiN (205% of their size, with all of ours too high). Such measurements disagree widely, and a film may have open gaps between its grains."], "members": [{"member": "(211) twin boundary", "r²SCAN": 0.9, "PBEsol": 0.71, "RPBE": 0.79}, {"member": "(112)[1-10] symmetric tilt boundary", "r²SCAN": 0.88, "RPBE": 0.87}, {"member": "(114)[1-10] symmetric tilt boundary", "r²SCAN": 1.35, "PBEsol": 1.41, "RPBE": 1.35}]}, {"quantity": "activation energy of that mover's dilute flux in the easiest direction less the perfect crystal's, in eV (with the segregation energy counted)", "methods_and_checks": [{"for": ["(112)[1-10] symmetric tilt boundary"], "about": "r²SCAN forms and saddles in the DFT code, from a learned potential's search, with the other methods as single points on those structures, scaled to their own lattices. They're at 0 K, with one defect in a small periodic cell. Each migration barrier counts from the lowest state in its own cell, so a boundary that binds the mover can have a higher one than the crystal and still carry more. A migration barrier leaves out the cost of forming the defect. Antisites weren't sought beside a guest, while one of the host's own defects stands for any small group that was found with that atom less or more. Too few measurements could be compared to pass or fail our migration barriers in conducting compounds. The mean error of r²SCAN was 1.56 eV for 3 loosely measured activation energies of guests in films of TiN (205% of their size, with all of ours too high). Such measurements disagree widely, and a film may have open gaps between its grains. In MoSi2 and WSi2 a defect's energy can converge slowly with the cell's size. So a weak binding's sign may differ at a lower coverage. For Si sites at this twin the two cells' errors mostly cancel, so the perfect crystal's usual cell is kept. "}, {"for": ["(114)[1-10] symmetric tilt boundary"], "about": "r²SCAN forms and saddles in the DFT code, from a learned potential's search, with the other methods as single points on those structures, scaled to their own lattices. They're at 0 K, with one defect in a small periodic cell. Each migration barrier counts from the lowest state in its own cell, so a boundary that binds the mover can have a higher one than the crystal and still carry more. A migration barrier leaves out the cost of forming the defect. Antisites weren't sought beside a guest, while one of the host's own defects stands for any small group that was found with that atom less or more. Too few measurements could be compared to pass or fail our migration barriers in conducting compounds. The mean error of r²SCAN was 1.56 eV for 3 loosely measured activation energies of guests in films of TiN (205% of their size, with all of ours too high). Such measurements disagree widely, and a film may have open gaps between its grains. The perfect crystal's energy, from which a segregation energy counts, is corrected to a cell of 432 sites, by a method's own change there, or else by that of r²SCAN (or RPBE, for RPBE+D4). In MoSi2 and WSi2 a defect's energy can converge slowly with the cell's size. So a weak binding's sign may differ at a lower coverage. "}], "members": [{"member": "(112)[1-10] symmetric tilt boundary", "r²SCAN": -0.99, "PBEsol": -1.07}, {"member": "(114)[1-10] symmetric tilt boundary", "r²SCAN": -0.99, "PBEsol": -1.07, "RPBE": -0.93}]}]}